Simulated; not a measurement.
{"material": "R-3 ZnSnF₆(01-12) on F-43m SiC(110)", "family": "junctions of semiconductors and insulators", "design": {"substrate": "SiC", "film": "ZnSnF6", "fit": 1}, "method": "One abrupt interface between two stoichiometric slabs in vacuum, at 0 K, with the film strained to the substrate. Indices are on the axes of each space group's standard setting. Each crystal was relaxed beforehand in r²SCAN+rVV10 in VASP. The learned potential PET-MAD ranked its faces and endings, and with D3 chose the arrangement, and but for magnetic metals and some other magnets set the film's thinning and inner displacements and each slab's far face, which DFT holds as they are. r²SCAN+rVV10 in our DFT code (PAW, 480 eV, dipole correction) relaxed up to 6 Å on each side of the interface, and the same atoms of each slab alone, for up to three pairs of endings. The values are those of the pair with the highest work of separation less the cost of its two cuts, which is the potential's less what the bare slabs gain in DFT. Band edges are those of the unstrained bulk crystals in HSE06, plus any spin–orbit shift from r²SCAN in VASP, lined up by the atoms' potentials in each slab's middle, and followed to the interface along any field there.", "check_against_measurements": {"summary": "The valence offsets were compared with published measurements on 103 pairs, whatever face was measured, and the conduction offsets on 40, many of them derived from measured gaps. They were 0.91 and 0.93 eV off (root mean square). Half of the valence offsets were within 0.38 eV, but 19 missed by over 1 eV, and the worst by 3.9 eV. Sorted afterwards, those with a face that is said to be made neutral by a partly filled plane, or with a warning of a field, did no better than predicting no change, and those with a gap of over 6 eV were about 1.2 eV off. The work and the dipole are unchecked. About a fifth of the library was added after this comparison: most of its magnets, ordered alloys and semimetals, every crystal of over 24 atoms, and those with Pr, Nd or a noble gas.", "properties": {"valence offset": {"bar": "missed, with a mean error in a change of 0.92 eV, against a bar of 0.35 and 1.76 for predicting no change", "least_change_taken_as_resolved": "0.95 eV"}, "conduction offset": {"bar": "missed, with a mean error in a change of 0.70 eV, against a bar of 0.35 and 1.42 for predicting no change", "least_change_taken_as_resolved": "0.95 eV"}}}, "known_limit": "Our DFT code often warns that a k-mesh, which is shifted off Γ, lacks the crystal's symmetry. For 107 bulk crystals with that warning, the HSE06 gaps were within 0.1 eV of VASP's. Its effect on the slabs is untested.", "warnings": ["Nothing tests how far the two crystals would react in time, or whether this interface could be grown. Other faces, endings or oxygen contents can give very different values."], "caution": "Some of these results are doubtful; see the notes after them.", "substrate": {"formula": "SiC", "space_group": "F-43m", "lattice_lengths_A": [4.35, 4.35, 4.35], "face": "(110)", "cells_in_the_ending": 1, "outer_planes_before_relaxing": "SiC, SiC at 1.5 Å", "on_the_relaxed_bare_face": "each element's outermost atom lies at a depth of 0.0 Å for C and 0.2 Å for Si", "hse06_gap_eV": 2.22, "r2scan_rvv10_gap_without_spin_orbit_coupling_eV": 1.68, "spin_orbit_coupling_included": false, "bare_ionisation_energy_eV": 6.72, "bare_electron_affinity_eV": 4.49}, "film": {"formula": "ZnSnF6", "space_group": "R-3", "lattice_lengths_A": [5.0, 5.0, 13.991], "face": "(01-12)", "cells_in_the_ending": 1, "outer_planes_before_relaxing": "F, F₂ at 1.3 Å, ZnSn at 1.8 Å, F₂ at 2.4 Å (the cut goes through a plane of F₂, and leaves it partly filled, with F)", "on_the_relaxed_bare_face": "each element's outermost atom lies at a depth of 0.0 Å for F, 1.7 Å for Sn and 2.0 Å for Zn", "note": "The lattice lengths are the unstrained crystal's, and the bare levels the strained film's.", "hse06_gap_eV": 6.33, "r2scan_rvv10_gap_without_spin_orbit_coupling_eV": 4.55, "spin_orbit_coupling_included": true, "bare_ionisation_energy_eV": 12.0, "bare_electron_affinity_eV": 5.68}, "fit": "3 cells of ZnSnF₆(01-12) on 6 of SiC(110), with [01-1-1] along [1-1-2], in 80.3 Å² and 264 atoms; the film is strained by +0.5% and −2.9% in the plane and +0.8% along its normal", "values": {"valence_offset_eV": -5.05, "conduction_offset_eV": -0.95, "work_of_separation_J_per_m2": 1.71, "shortest_distance_across_A": 1.65, "interface_dipole_eV": 0.23, "alignment": "staggered (type II), with the lower conduction edge in ZnSnF₆ and the higher valence edge in SiC"}, "standard_errors": {}, "definitions": {"valence_offset_eV": "The film's valence edge less the substrate's.", "conduction_offset_eV": "The film's conduction edge less the substrate's.", "work_of_separation_J_per_m2": "The energy to part the interface into two relaxed slabs, with the film still strained.", "shortest_distance_across_A": "The shortest distance between an atom of the substrate and one of the film.", "interface_dipole_eV": "How far joining raises the film's levels against the substrate's, from where a common vacuum level puts them."}, "search": ["the learned potential PET-MAD, with D3's dispersion, relaxed 32 placings, and has a work of separation of 1.89 J/m² for this one", "SiC ends, before relaxing and in one cell of its face, in SiC, SiC at 1.5 Å", "ZnSnF₆ ends, before relaxing and in one cell of its face, in F, F₂ at 1.3 Å, ZnSn at 1.8 Å, F₂ at 2.4 Å (the cut goes through a plane of F₂, and leaves it partly filled, with F)"], "other_endings": [], "bonding": "shortest distance across 1.65 Å (F–Si, the film's atom first); contacts within 1.17 times their covalent radii and 0.7 Å of both atoms' shortest: F–Si 6.2 per nm² at 1.65–1.75 Å, Zn–C 1.2 per nm² at 2.03 Å, Sn–C 2.5 per nm² at 2.18–2.24 Å", "structure": {"cell_A": [[3.076, 4.35, 0.0], [-12.305, 8.701, 0.0], [0.0, 0.0, 50.4]], "symbols": "Si C Si C Si C Si C Si C Si C Si C Si C Si C Si C Si C Si C Si C Si C Si C Si C Si C Si C Si C Si C Si C Si C Si C Si C Si C Si C Si C Si C Si C Si C Si C Si C Si C Si C Si C Si C Si C Si C Si C Si C Si C Si C Si C Si C Si C Si C Si C Si C Si C Si C Si C Si C Si C Si C Si C Si C Si C Si C Si C Si C Si C Si C Si C Si C Si C Si C Si C Si C Si C Si C Si C Si C F F F Zn Sn F F F F F F Zn Sn F F F F F F Zn Sn F F F F F F Zn Sn F F F F F F Zn Sn F F F F F F Zn Sn F F F F F F Zn Sn F F F F F F Zn Sn F F F F F F Zn Sn F F F F F F Zn Sn F F F F F F Zn Sn F F F F F F Zn Sn F F F F F F Zn Sn F F F F F F Zn Sn F F F F F F Zn Sn F F F", "substrate_atoms": 144, "positions_from_the_learned_potential_A": [[-7.69, 10.65, 6.98], [-9.23, 9.83, 6.74], [-9.23, 8.7, 8.21], [-10.77, 7.64, 8.25], [-7.69, 10.87, 9.82], [-9.23, 9.79, 9.79], [-9.23, 8.7, 11.33], [-10.77, 7.62, 11.33], [-7.69, 10.88, 12.87], [-9.23, 9.79, 12.87], [-9.23, 8.7, 14.41], [-10.77, 7.61, 14.41], [-7.69, 10.88, 15.95], [-9.23, 9.79, 15.95], [-9.23, 8.7, 17.48], [-10.77, 7.61, 17.48], [-7.68, 10.87, 19.02], [-9.22, 9.78, 19.03], [-9.23, 8.69, 20.57], [-10.76, 7.61, 20.52], [-7.68, 10.88, 22.12], [-9.22, 9.8, 22.11], [-9.23, 8.56, 23.58], [-10.76, 7.65, 23.5], [-4.62, 6.3, 6.98], [-6.15, 5.48, 6.74], [-6.15, 4.35, 8.21], [-4.62, 7.64, 8.25], [-4.62, 6.52, 9.82], [-6.15, 5.43, 9.79], [-6.15, 4.35, 11.33], [-4.62, 7.62, 11.33], [-4.61, 6.53, 12.87], [-6.15, 5.44, 12.87], [-6.15, 4.35, 14.41], [-4.61, 7.61, 14.41], [-4.61, 6.53, 15.95], [-6.15, 5.44, 15.95], [-6.15, 4.35, 17.48], [-4.61, 7.61, 17.48], [-4.62, 6.53, 19.02], [-6.15, 5.44, 19.02], [-3.09, 8.7, 20.55], [-4.61, 7.6, 20.56], [-4.61, 6.55, 22.16], [-6.14, 5.47, 22.1], [-3.14, 8.52, 23.37], [-4.63, 7.66, 23.62], [-7.69, 6.3, 6.98], [-6.15, 9.83, 6.74], [-6.15, 8.7, 8.21], [-7.69, 7.64, 8.25], [-7.69, 6.52, 9.82], [-6.15, 9.79, 9.79], [-6.15, 8.7, 11.33], [-7.69, 7.62, 11.33], [-7.69, 6.53, 12.87], [-6.15, 9.79, 12.87], [-6.15, 8.7, 14.41], [-7.69, 7.61, 14.41], [-7.69, 6.53, 15.95], [-6.15, 9.79, 15.95], [-6.15, 8.7, 17.48], [-7.69, 7.61, 17.48], [-7.69, 6.53, 19.03], [-6.15, 9.78, 19.01], [-6.16, 8.7, 20.57], [-7.68, 7.6, 20.55], [-7.71, 6.55, 22.15], [-6.15, 9.8, 22.09], [-6.18, 8.6, 23.55], [-7.69, 7.67, 23.55], [-1.54, 6.3, 6.98], [-3.08, 5.48, 6.74], [-3.08, 4.35, 8.21], [-4.62, 3.29, 8.25], [-1.54, 6.52, 9.82], [-3.08, 5.43, 9.79], [-3.08, 4.35, 11.33], [-4.62, 3.27, 11.33], [-1.54, 6.53, 12.87], [-3.08, 5.44, 12.87], [-3.08, 4.35, 14.41], [-1.54, 7.61, 14.41], [-1.54, 6.53, 15.95], [-3.08, 5.44, 15.95], [-3.08, 4.35, 17.48], [-1.54, 7.61, 17.48], [-1.54, 6.53, 19.03], [-3.08, 5.44, 19.02], [-3.08, 4.34, 20.56], [-1.55, 7.6, 20.6], [-1.55, 6.49, 22.12], [-3.09, 5.42, 22.11], [-3.06, 4.24, 23.55], [-1.57, 7.61, 23.72], [-10.77, 10.65, 6.98], [-0.0, 1.13, 6.74], [-0.0, 0.0, 8.21], [1.54, 3.29, 8.25], [-10.77, 10.87, 9.82], [-0.0, 1.08, 9.79], [-0.0, 0.0, 11.33], [1.54, 3.27, 11.33], [-10.77, 10.88, 12.87], [0.0, 1.09, 12.87], [-12.3, 8.7, 14.41], [1.54, 3.26, 14.41], [-10.77, 10.88, 15.95], [0.0, 1.09, 15.95], [-9.23, 13.05, 17.48], [1.54, 3.26, 17.48], [-10.75, 10.87, 19.03], [0.0, 1.1, 19.0], [-12.27, 8.71, 20.53], [1.56, 3.29, 20.58], [-10.72, 10.88, 22.13], [0.02, 1.16, 22.03], [-12.16, 8.68, 23.44], [1.59, 3.41, 23.68], [-1.54, 1.95, 6.98], [-0.0, 5.48, 6.74], [-0.0, 4.35, 8.21], [-1.54, 3.29, 8.25], [-1.54, 2.17, 9.82], [-0.0, 5.43, 9.79], [-0.0, 4.35, 11.33], [-1.54, 3.27, 11.33], [-1.54, 2.18, 12.87], [0.0, 5.44, 12.87], [0.0, 4.35, 14.41], [-1.54, 3.26, 14.41], [-1.54, 2.18, 15.95], [0.0, 5.44, 15.95], [0.0, 4.35, 17.48], [-1.54, 3.26, 17.48], [-1.54, 2.17, 19.01], [-0.0, 5.44, 19.01], [0.0, 4.34, 20.53], [-1.54, 3.26, 20.55], [-1.53, 2.17, 22.09], [-0.0, 5.44, 22.06], [-0.05, 4.28, 23.5], [-1.54, 3.23, 23.6], [-3.36, 2.63, 43.66], [-2.77, 6.43, 42.43], [-4.87, 4.67, 42.39], [-0.49, 3.58, 41.72], [-1.02, 7.24, 41.93], [-0.31, 5.47, 41.33], [-2.41, 3.78, 41.31], [-1.68, 7.44, 40.06], [-4.08, 5.87, 39.9], [-2.43, 2.35, 38.68], [-1.52, 4.96, 38.67], [-1.28, 6.85, 38.11], [-0.77, 3.23, 38.11], [-4.09, 4.4, 37.56], [-3.19, 7.01, 37.55], [-1.48, 3.46, 36.28], [-0.82, 6.26, 36.23], [-3.21, 5.61, 34.96], [-5.38, 3.87, 34.95], [-1.03, 2.86, 34.4], [-1.54, 6.49, 34.4], [-0.76, 4.76, 33.85], [-2.94, 3.01, 33.84], [-2.26, 6.72, 32.57], [-4.67, 5.17, 32.52], [0.11, 5.97, 31.25], [-2.06, 4.22, 31.24], [-1.78, 6.1, 30.78], [-1.26, 2.47, 30.67], [-4.73, 3.61, 30.08], [-3.67, 6.17, 30.06], [-1.99, 2.72, 28.93], [-1.64, 5.37, 27.08], [-3.65, 6.96, 26.74], [-4.89, 4.4, 26.37], [-5.32, 6.04, 27.15], [-1.81, 6.81, 25.84], [-0.15, 5.25, 24.83], [-3.03, 2.91, 26.41], [-3.04, 5.22, 24.86], [-11.56, 8.43, 43.66], [1.33, 3.53, 42.43], [-0.77, 1.77, 42.39], [-8.7, 9.38, 41.72], [-9.22, 13.04, 41.93], [-8.51, 11.27, 41.33], [-10.61, 9.58, 41.31], [2.42, 4.54, 40.06], [0.02, 2.97, 39.9], [-10.64, 8.15, 38.68], [-9.73, 10.76, 38.67], [-9.48, 12.65, 38.11], [-8.97, 9.03, 38.11], [0.01, 1.5, 37.56], [0.91, 4.11, 37.55], [-9.69, 9.26, 36.28], [-9.02, 12.06, 36.23], [0.89, 2.71, 34.96], [-1.28, 0.97, 34.95], [-9.23, 8.66, 34.4], [-9.74, 12.29, 34.4], [-8.97, 10.56, 33.85], [-11.14, 8.81, 33.84], [1.85, 3.82, 32.57], [-0.57, 2.27, 32.52], [-8.09, 11.77, 31.25], [-10.26, 10.02, 31.24], [2.29, 3.24, 30.79], [-9.49, 8.29, 30.73], [-0.47, 0.7, 30.13], [0.46, 3.3, 30.08], [-10.31, 8.49, 28.93], [-10.39, 10.51, 27.26], [-0.01, 3.13, 26.45], [1.77, 4.98, 26.59], [-1.48, 2.35, 25.46], [1.89, 3.15, 25.82], [-9.33, 9.5, 25.0], [-8.49, 12.06, 26.42], [0.27, 1.03, 24.72], [-7.46, 5.53, 43.66], [-6.87, 9.33, 42.43], [-8.97, 7.57, 42.39], [-4.59, 6.48, 41.72], [-5.12, 10.14, 41.93], [-4.41, 8.37, 41.33], [-6.51, 6.68, 41.31], [-5.78, 10.34, 40.06], [-8.18, 8.77, 39.9], [-6.54, 5.25, 38.68], [-5.63, 7.86, 38.67], [-5.38, 9.75, 38.11], [-4.87, 6.13, 38.11], [-8.19, 7.3, 37.56], [-7.29, 9.91, 37.55], [-5.58, 6.36, 36.28], [-4.92, 9.16, 36.23], [-7.32, 8.51, 34.96], [-9.49, 6.77, 34.95], [-5.13, 5.76, 34.4], [-5.64, 9.39, 34.4], [-4.87, 7.66, 33.85], [-7.04, 5.91, 33.84], [-6.36, 9.62, 32.57], [-8.77, 8.07, 32.52], [-3.99, 8.87, 31.25], [-6.16, 7.12, 31.24], [-5.92, 9.02, 30.74], [-5.37, 5.37, 30.73], [-8.74, 6.56, 30.1], [-7.84, 9.19, 30.11], [-6.08, 5.72, 28.89], [-5.55, 8.59, 28.73], [-7.94, 9.44, 27.3], [-8.94, 6.97, 27.12], [-9.88, 8.67, 26.99], [-6.01, 9.36, 26.97], [-6.28, 7.52, 26.37], [-7.22, 5.12, 26.47], [-6.26, 9.65, 24.9]], "relaxed_positions_A": [[-7.69, 10.65, 6.98], [-9.23, 9.83, 6.74], [-9.23, 8.7, 8.21], [-10.77, 7.64, 8.25], [-7.69, 10.87, 9.82], [-9.23, 9.79, 9.79], [-9.23, 8.7, 11.33], [-10.77, 7.62, 11.33], [-7.69, 10.88, 12.87], [-9.23, 9.79, 12.87], [-9.23, 8.7, 14.41], [-10.77, 7.61, 14.41], [-7.69, 10.88, 15.95], [-9.23, 9.79, 15.95], [-9.23, 8.7, 17.48], [-10.77, 7.61, 17.48], [-7.69, 10.88, 19.02], [-9.23, 9.79, 19.03], [-9.23, 8.7, 20.57], [-10.77, 7.61, 20.54], [-7.69, 10.87, 22.13], [-9.23, 9.8, 22.13], [-9.23, 8.54, 23.56], [-10.76, 7.62, 23.56], [-4.62, 6.3, 6.98], [-6.15, 5.48, 6.74], [-6.15, 4.35, 8.21], [-4.62, 7.64, 8.25], [-4.62, 6.52, 9.82], [-6.15, 5.43, 9.79], [-6.15, 4.35, 11.33], [-4.62, 7.62, 11.33], [-4.61, 6.53, 12.87], [-6.15, 5.44, 12.87], [-6.15, 4.35, 14.41], [-4.61, 7.61, 14.41], [-4.61, 6.53, 15.95], [-6.15, 5.44, 15.95], [-6.15, 4.35, 17.48], [-4.61, 7.61, 17.48], [-4.62, 6.53, 19.03], [-6.16, 5.43, 19.02], [-3.1, 8.69, 20.55], [-4.62, 7.59, 20.57], [-4.63, 6.53, 22.16], [-6.16, 5.45, 22.1], [-3.18, 8.55, 23.41], [-4.66, 7.64, 23.64], [-7.69, 6.3, 6.98], [-6.15, 9.83, 6.74], [-6.15, 8.7, 8.21], [-7.69, 7.64, 8.25], [-7.69, 6.52, 9.82], [-6.15, 9.79, 9.79], [-6.15, 8.7, 11.33], [-7.69, 7.62, 11.33], [-7.69, 6.53, 12.87], [-6.15, 9.79, 12.87], [-6.15, 8.7, 14.41], [-7.69, 7.61, 14.41], [-7.69, 6.53, 15.95], [-6.15, 9.79, 15.95], [-6.15, 8.7, 17.48], [-7.69, 7.61, 17.48], [-7.7, 6.53, 19.02], [-6.15, 9.78, 19.02], [-6.17, 8.69, 20.56], [-7.7, 7.6, 20.55], [-7.73, 6.53, 22.14], [-6.16, 9.78, 22.09], [-6.21, 8.58, 23.51], [-7.7, 7.61, 23.59], [-1.54, 6.3, 6.98], [-3.08, 5.48, 6.74], [-3.08, 4.35, 8.21], [-4.62, 3.29, 8.25], [-1.54, 6.52, 9.82], [-3.08, 5.43, 9.79], [-3.08, 4.35, 11.33], [-4.62, 3.27, 11.33], [-1.54, 6.53, 12.87], [-3.08, 5.44, 12.87], [-3.08, 4.35, 14.41], [-1.54, 7.61, 14.41], [-1.54, 6.53, 15.95], [-3.08, 5.44, 15.95], [-3.08, 4.35, 17.48], [-1.54, 7.61, 17.48], [-1.55, 6.52, 19.04], [-3.09, 5.43, 19.03], [-3.09, 4.35, 20.57], [-1.55, 7.6, 20.61], [-1.57, 6.49, 22.15], [-3.1, 5.41, 22.15], [-3.07, 4.25, 23.6], [-1.6, 7.65, 23.79], [-10.77, 10.65, 6.98], [-0.0, 1.13, 6.74], [-0.0, 0.0, 8.21], [1.54, 3.29, 8.25], [-10.77, 10.87, 9.82], [-0.0, 1.08, 9.79], [-0.0, 0.0, 11.33], [1.54, 3.27, 11.33], [-10.77, 10.88, 12.87], [0.0, 1.09, 12.87], [-12.3, 8.7, 14.41], [1.54, 3.26, 14.41], [-10.77, 10.88, 15.95], [0.0, 1.09, 15.95], [-9.23, 13.05, 17.48], [1.54, 3.26, 17.48], [-10.76, 10.88, 19.03], [0.0, 1.1, 19.01], [-12.27, 8.71, 20.53], [1.55, 3.29, 20.6], [-10.72, 10.89, 22.14], [0.02, 1.15, 22.05], [-12.15, 8.68, 23.46], [1.6, 3.43, 23.7], [-1.54, 1.95, 6.98], [-0.0, 5.48, 6.74], [-0.0, 4.35, 8.21], [-1.54, 3.29, 8.25], [-1.54, 2.17, 9.82], [-0.0, 5.43, 9.79], [-0.0, 4.35, 11.33], [-1.54, 3.27, 11.33], [-1.54, 2.18, 12.87], [0.0, 5.44, 12.87], [0.0, 4.35, 14.41], [-1.54, 3.26, 14.41], [-1.54, 2.18, 15.95], [0.0, 5.44, 15.95], [0.0, 4.35, 17.48], [-1.54, 3.26, 17.48], [-1.54, 2.18, 19.02], [-0.0, 5.44, 19.02], [-0.01, 4.35, 20.55], [-1.55, 3.26, 20.56], [-1.53, 2.17, 22.1], [-0.01, 5.45, 22.1], [-0.05, 4.29, 23.54], [-1.54, 3.24, 23.62], [-3.33, 2.68, 43.57], [-2.74, 6.48, 42.34], [-4.84, 4.73, 42.3], [-0.46, 3.63, 41.63], [-0.99, 7.3, 41.84], [-0.28, 5.52, 41.24], [-2.38, 3.83, 41.22], [-1.65, 7.5, 39.97], [-4.05, 5.92, 39.81], [-2.4, 2.4, 38.59], [-1.49, 5.01, 38.58], [-1.25, 6.91, 38.02], [-0.73, 3.28, 38.02], [-4.06, 4.45, 37.47], [-3.16, 7.06, 37.46], [-1.45, 3.51, 36.19], [-0.79, 6.31, 36.14], [-3.18, 5.66, 34.87], [-5.35, 3.92, 34.86], [-1.0, 2.91, 34.31], [-1.51, 6.54, 34.31], [-0.73, 4.81, 33.76], [-2.91, 3.07, 33.75], [-2.22, 6.77, 32.48], [-4.64, 5.22, 32.43], [0.15, 6.02, 31.16], [-2.02, 4.28, 31.15], [-1.75, 6.15, 30.64], [-1.24, 2.53, 30.56], [-4.67, 3.67, 30.02], [-3.63, 6.23, 30.01], [-1.99, 2.78, 28.84], [-1.64, 5.55, 27.28], [-3.72, 6.92, 26.62], [-4.87, 4.15, 27.04], [-5.34, 5.95, 26.91], [-1.77, 6.84, 25.88], [-0.2, 5.25, 24.88], [-2.94, 2.91, 26.37], [-3.02, 5.18, 24.95], [-11.53, 8.48, 43.57], [1.36, 3.58, 42.34], [-0.74, 1.83, 42.3], [-8.66, 9.43, 41.63], [-9.19, 13.1, 41.84], [-8.48, 11.32, 41.24], [-10.58, 9.63, 41.22], [2.45, 4.6, 39.97], [0.05, 3.02, 39.81], [-10.61, 8.2, 38.59], [-9.7, 10.81, 38.58], [-9.45, 12.71, 38.02], [-8.94, 9.08, 38.02], [0.04, 1.55, 37.47], [0.94, 4.16, 37.46], [-9.65, 9.31, 36.19], [-8.99, 12.11, 36.14], [0.92, 2.76, 34.87], [-1.25, 1.02, 34.86], [-9.2, 8.71, 34.31], [-9.71, 12.34, 34.31], [-8.94, 10.61, 33.76], [-11.11, 8.87, 33.75], [1.88, 3.87, 32.48], [-0.54, 2.32, 32.43], [-8.06, 11.82, 31.16], [-10.23, 10.08, 31.15], [2.33, 3.28, 30.68], [-9.45, 8.34, 30.62], [-0.46, 0.75, 30.07], [0.5, 3.35, 30.01], [-10.27, 8.5, 28.86], [-10.32, 10.48, 27.26], [0.03, 3.09, 26.49], [1.76, 4.97, 26.6], [-1.4, 2.31, 25.42], [1.93, 3.14, 25.83], [-9.29, 9.46, 25.02], [-8.46, 12.07, 26.52], [0.29, 1.01, 24.77], [-7.43, 5.58, 43.57], [-6.84, 9.38, 42.34], [-8.94, 7.63, 42.3], [-4.56, 6.53, 41.63], [-5.09, 10.2, 41.84], [-4.38, 8.42, 41.24], [-6.48, 6.73, 41.22], [-5.75, 10.4, 39.97], [-8.15, 8.82, 39.81], [-6.51, 5.3, 38.59], [-5.59, 7.91, 38.58], [-5.35, 9.81, 38.02], [-4.84, 6.18, 38.02], [-8.16, 7.35, 37.47], [-7.26, 9.96, 37.46], [-5.55, 6.41, 36.19], [-4.89, 9.21, 36.14], [-7.28, 8.56, 34.87], [-9.46, 6.82, 34.86], [-5.1, 5.81, 34.31], [-5.61, 9.44, 34.31], [-4.83, 7.71, 33.76], [-7.01, 5.97, 33.75], [-6.33, 9.67, 32.48], [-8.74, 8.12, 32.43], [-3.96, 8.92, 31.16], [-6.13, 7.18, 31.15], [-5.88, 9.06, 30.61], [-5.35, 5.43, 30.6], [-8.66, 6.62, 30.09], [-7.8, 9.25, 30.07], [-6.04, 5.86, 28.81], [-5.42, 8.71, 28.67], [-7.85, 9.44, 27.32], [-8.88, 6.95, 27.21], [-9.82, 8.63, 26.86], [-5.95, 9.38, 26.88], [-6.3, 7.52, 26.39], [-7.16, 5.13, 26.29], [-6.3, 9.66, 24.88]], "largest_force_eV_per_A": 0.049}, "notes_on_the_results": {"warnings": ["Alone, the slab of SiC has states deep in its gap, as a face that isn't fully reconstructed does. Its bare levels, the dipole and the work may therefore be far from a real surface's, and so may the line-up where the crystals hardly bond.", "The slab of ZnSnF₆ carries a field, by which its levels are put 0.15 eV lower at the interface than in its middle. The values are less sure for that.", "ZnSnF₆'s bare levels, and so the dipole, are those of its partly filled plane, and may be far from a real surface's. So may the line-up, where the crystals hardly bond.", "The joined cell has rearranged, moving an atom of F in ZnSnF₆ by 3.0 Å, and another search could end elsewhere.", "The crystals have begun to react or mix, and the values include that. These atoms have lost at least half of their shortest bonds to their own crystal, and are bonded to the other: 2 F of ZnSnF₆ (from Sn to Si)."]}, "run_times": ["structure search with the learned potential PET-MAD and D3 (264 atoms): 1,149 s on 16 vCPUs (AMD EPYC).", "r²SCAN+rVV10 potentials and edges of a bulk crystal in our DFT code, 2 runs (2 to 8 atoms): 4 to 6 s each on 16 vCPUs (AMD EPYC, Intel Xeon).", "HSE06 band edges of a bulk crystal in our DFT code, 2 runs (2 to 8 atoms): 8 to 13 s each on 16 vCPUs (AMD EPYC, Intel Xeon).", "r²SCAN+rVV10 relaxation of a slab in our DFT code, 3 runs (120 to 264 atoms): 98 to 1,813 s each on 16 vCPUs (AMD EPYC, Intel Xeon).", "r²SCAN+rVV10 single point of a slab in our DFT code, 3 runs (120 to 264 atoms): 38 to 469 s each on 16 vCPUs (AMD EPYC)."]}